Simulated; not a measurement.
{"series": "Pairs of N on a site of O with a defect on a site of O in α-Al2O3, at the charge -1", "what_changes": "the partner", "about": "These values are gathered from the members' own records, and the series may have further members that aren't given here. A pair of members is compared in the methods that have both. The methods disagree on it if two put it in opposite orders, each by more than any stated margin, and it's otherwise too close to tell if one is within that margin. Signs are counted likewise. A percentage is null where the mean size is within the margin. Agreement between methods doesn't show that they're right.", "quantities": [{"quantity": "the relaxation volume with the Fermi level tied to the valence band's edge, in Å³", "methods_and_checks": ["Plane-wave PAW DFT, from supercells' stresses, with each method on its own lattice. Against measurements, and as a share of their mean size, HSE06 missed the volumes of 12 dopants in Si, Ge, GaAs and diamond by 20% on average, the pressure shifts of 16 levels in Si, Ge, GaAs and InP by 19%, and the traceless dipoles of 6 defects in Si and diamond by 26%, with every clear sign right. Most of those levels' shifts are largely the band's own. No other host was checked, and so no oxide or nitride."], "members": [{"member": "C on a site of O", "HSE06": 7.6, "DD-r²SCAN": 7.5, "r²SCAN": 7.6}, {"member": "a vacancy of O", "HSE06": 1.8, "DD-r²SCAN": 1.8, "r²SCAN": 1.7}], "agreement": {"margin": 0.7, "all methods": {"on_each_member's_sign": {"agree": 2, "disagree": 0}, "on_each_pair's_order": {"agree": 1, "disagree": 0}}, "DD-r²SCAN against HSE06": {"on_each_member's_sign": {"agree": 2, "disagree": 0}, "on_each_pair's_order": {"agree": 1, "disagree": 0}, "mean_difference": -0.05, "mean_absolute_difference_as_percent_of_the_mean_size": 1.1, "mean_absolute_difference_in_changes_between_members_as_percent_of_their_mean_size": 1.7}, "r²SCAN against HSE06": {"on_each_member's_sign": {"agree": 2, "disagree": 0}, "on_each_pair's_order": {"agree": 1, "disagree": 0}, "mean_difference": -0.05, "mean_absolute_difference_as_percent_of_the_mean_size": 1.1, "mean_absolute_difference_in_changes_between_members_as_percent_of_their_mean_size": 1.7}}}]}